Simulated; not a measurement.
{"series": "Wet etching by HO₂⁻, as an oxidant, with 3 further water molecules: Ge–SiH₃, with F or SiH₃ on the centre", "what_changes": "the number of SiH₃ groups on the centre", "about": "These values are gathered from the members' own records, and the series may have further members that aren't given here. A pair of members is compared in the methods that have both. The methods disagree on it if two put it in opposite orders, each by more than any stated margin, and it's otherwise too close to tell if one is within that margin. Signs are counted likewise. A percentage is null where the mean size is within the margin. Agreement between methods doesn't show that they're right.", "quantities": [{"quantity": "the free-energy barrier at 25 °C, in kJ/mol, as the largest rise from the separate reactants, their complex or an intermediate", "methods_and_checks": ["Each cluster is a free molecule, whose name gives the bond that breaks after a dash, or as atoms 1 and 2 of its SMILES, and one step's rate isn't a film's etch rate. The functionals' values are def2-TZVPD single points by PySCF 2.15.1, in SMD water unless another continuum is named, on B3LYP-D4's structures, which a learned potential proposed, and with B3LYP-D4's vibrations. Any CCSD(T) is Psi4 1.11's DLPNO, with MP2's correction to the basis limit and ωB97M-V's solvation. The separate reactants are the cluster alone, and the etchant with its waters, each at 1 mol/L but for water, which is pure. Every method's barrier is along the path whose top is the lowest found by ωB97M-V, though it may start from a minimum beside that path, and every method's highest free energy is on that same path, which needn't be the lowest by the other methods. These calculations missed their check against measurements. ωB97M-V's barriers are 13 kJ/mol (17%) off on average for molecules in water, and order 49 of 53 clearly different pairs rightly, but its differences are about as far off as the measured ones are large. Against films' etch rates it's 27 kJ/mol (30%) off for Si, Ge and their compounds, and 44 (54%) too low for metals' oxides. It orders only 24 of 35 clear pairs of films rightly, and wrongly makes nitride faster than silica in dilute HF, and Ge slower than Si in H₂O₂.", "In our oxidations by peroxides, ωB97M-V is on average 14 kJ/mol (about 12% of the barrier) above CCSD(T) at 100 highest saddles whose O–O is over 1.7 Å, by up to 49, but on average level with it at 292 shorter ones. So a barrier with a long O–O is probably too high, and its choice between two mechanisms with unlike O–O lengths is unreliable.", "The products' complex is the lowest oxidised form that was found, which may lie further steps beyond the last saddle."], "members": [{"member": "GeF₃–SiH₃", "note": "Oxidation in several steps. Its record lists a doubt.", "ωB97M-V": 78.1, "PBE0-D3(BJ)": 56.2, "r²SCAN-D4": 22.6, "LC-ωPBE-D3(BJ)": 89.7, "ωB97M-V in C-PCM": 73.0}, {"member": "Ge(SiH₃)F₂–SiH₃", "note": "Oxidation in several steps. Its record lists a doubt.", "ωB97M-V": 54.2, "PBE0-D3(BJ)": 57.7, "r²SCAN-D4": 56.7, "LC-ωPBE-D3(BJ)": 78.9, "ωB97M-V in C-PCM": 55.9}, {"member": "Ge(SiH₃)₂F–SiH₃", "note": "Oxidation in several steps.", "ωB97M-V": 39.7, "PBE0-D3(BJ)": 39.7, "r²SCAN-D4": 31.8, "ωB97M-V in C-PCM": 33.6}, {"member": "Ge(SiH₃)₃–SiH₃", "note": "Oxidation in several steps. Its record lists a doubt.", "ωB97M-V": 47.1, "PBE0-D3(BJ)": 50.5, "r²SCAN-D4": 46.7, "LC-ωPBE-D3(BJ)": 84.5, "ωB97M-V in C-PCM": 45.0}]}, {"quantity": "the path's highest free energy above the separate reactants at 25 °C, in kJ/mol", "methods_and_checks": ["Each cluster is a free molecule, whose name gives the bond that breaks after a dash, or as atoms 1 and 2 of its SMILES, and one step's rate isn't a film's etch rate. The functionals' values are def2-TZVPD single points by PySCF 2.15.1, in SMD water unless another continuum is named, on B3LYP-D4's structures, which a learned potential proposed, and with B3LYP-D4's vibrations. Any CCSD(T) is Psi4 1.11's DLPNO, with MP2's correction to the basis limit and ωB97M-V's solvation. The separate reactants are the cluster alone, and the etchant with its waters, each at 1 mol/L but for water, which is pure. Every method's barrier is along the path whose top is the lowest found by ωB97M-V, though it may start from a minimum beside that path, and every method's highest free energy is on that same path, which needn't be the lowest by the other methods. These calculations missed their check against measurements. ωB97M-V's barriers are 13 kJ/mol (17%) off on average for molecules in water, and order 49 of 53 clearly different pairs rightly, but its differences are about as far off as the measured ones are large. Against films' etch rates it's 27 kJ/mol (30%) off for Si, Ge and their compounds, and 44 (54%) too low for metals' oxides. It orders only 24 of 35 clear pairs of films rightly, and wrongly makes nitride faster than silica in dilute HF, and Ge slower than Si in H₂O₂.", "In our oxidations by peroxides, ωB97M-V is on average 14 kJ/mol (about 12% of the barrier) above CCSD(T) at 100 highest saddles whose O–O is over 1.7 Å, by up to 49, but on average level with it at 292 shorter ones. So a barrier with a long O–O is probably too high, and its choice between two mechanisms with unlike O–O lengths is unreliable.", "The products' complex is the lowest oxidised form that was found, which may lie further steps beyond the last saddle."], "members": [{"member": "GeF₃–SiH₃", "ωB97M-V": 20.2, "PBE0-D3(BJ)": 25.4, "r²SCAN-D4": 19.1, "LC-ωPBE-D3(BJ)": 26.5, "ωB97M-V in C-PCM": 17.4}, {"member": "Ge(SiH₃)F₂–SiH₃", "ωB97M-V": 24.8, "PBE0-D3(BJ)": 32.6, "r²SCAN-D4": 25.7, "LC-ωPBE-D3(BJ)": 54.0, "ωB97M-V in C-PCM": 20.1}, {"member": "Ge(SiH₃)₂F–SiH₃", "ωB97M-V": 32.3, "PBE0-D3(BJ)": 39.7, "r²SCAN-D4": 31.8, "ωB97M-V in C-PCM": 28.8}, {"member": "Ge(SiH₃)₃–SiH₃", "ωB97M-V": 47.1, "PBE0-D3(BJ)": 50.5, "r²SCAN-D4": 46.7, "LC-ωPBE-D3(BJ)": 84.5, "ωB97M-V in C-PCM": 45.0}]}]}